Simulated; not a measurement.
{"material": "amorphous Ge₂₂Ga₁₂Si₈Se₃₈.₃S₁₉.₇", "family": "chalcogenide glasses", "design": {"Ge": 22, "As": 0, "Sb": 0, "Si": 8, "Ga": 12, "chalcogens": {"Se": 66, "S": 34}}, "nominal_atomic_percent": {"Ge": 22, "Ga": 12, "Si": 8, "Se": 38.28, "S": 19.72}, "method": "One small cell of this glass, which a learned potential quenched from the melt. r²SCAN-D3 in the DFT code relaxed the atoms without spin, in a cell whose volume the potential had set, and HSE06 was run on the result. A gap lies between a cell's highest filled and lowest empty levels at Γ. The gap without tail states leaves about four orbitals per hundred atoms out of each band. The formation energy is from the elements' crystals, with no correction. The quench is many orders of magnitude faster than any real melt's, and the glass has no hydrogen or pores, so a deposited film may be denser or lighter. This composition may crystallise or unmix when it is really melted. In tests r²SCAN-D3 lowered the potential's resting cells by 20 to 75 meV/atom, so the potential's structures are approximate.", "check_against_measurements": "None of these values has been checked against measurements.", "atoms_in_the_cell": {"Ga": 10, "Ge": 18, "S": 16, "Se": 31, "Si": 6}, "shows_crystalline_order": false, "formation_energy_ev_per_atom": -0.379, "r2scan_gap_ev": 1.098, "r2scan_gap_without_tail_states_ev": 1.979, "hse06_gap_ev": 1.519, "hse06_gap_without_tail_states_ev": 2.472, "relaxation": {"converged": true, "steps": 9, "energy_change_ev": -1.636, "largest_force_left_ev_per_angstrom": 0.058}, "structure_from_the_learned_potential": {"cubic_cell_side_angstrom": 12.942, "positions_angstrom": {"Ga": [[12.464, 7.429, 9.87], [3.565, 5.879, 1.047], [3.207, 10.799, 5.406], [4.232, 1.592, 0.569], [0.158, 6.3, 0.418], [11.456, 3.892, 10.633], [7.667, 10.318, 12.207], [1.81, 10.83, 9.066], [4.95, 10.729, 2.085], [0.479, 0.828, 5.465]], "Ge": [[2.988, 0.774, 8.055], [11.835, 0.406, 1.384], [7.14, 4.491, 11.651], [6.771, 3.456, 2.26], [9.734, 11.688, 4.599], [0.765, 2.983, 6.745], [2.158, 8.833, 2.104], [6.196, 8.136, 11.75], [8.983, 5.88, 3.181], [9.412, 0.927, 12.082], [11.391, 8.709, 3.381], [11.695, 10.065, 6.955], [2.297, 3.508, 11.637], [7.22, 12.321, 4.447], [4.646, 0.29, 9.941], [9.329, 12.704, 8.916], [4.885, 9.651, 8.647], [12.314, 6.196, 3.897]], "S": [[1.545, 10.537, 3.645], [1.013, 12.864, 8.676], [12.686, 4.87, 2.101], [6.825, 0.373, 6.596], [11.955, 3.758, 8.117], [3.672, 9.52, 0.654], [3.141, 1.081, 11.551], [3.809, 12.876, 2.265], [4.333, 7.714, 10.18], [0.572, 1.046, 3.128], [11.183, 12.803, 10.529], [3.799, 11.01, 10.317], [2.735, 9.574, 7.359], [2.154, 6.36, 12.297], [7.873, 3.825, 6.771], [0.924, 5.188, 5.73]], "Se": [[10.383, 5.155, 4.91], [0.023, 8.635, 1.067], [6.84, 6.43, 4.143], [9.242, 2.884, 10.486], [7.209, 11.078, 1.495], [5.234, 10.07, 4.406], [10.79, 11.228, 2.528], [0.723, 12.037, 0.383], [2.897, 3.479, 1.244], [2.853, 6.872, 3.124], [4.999, 3.248, 5.106], [2.659, 3.114, 8.214], [5.197, 6.497, 7.101], [0.163, 9.702, 10.546], [11.304, 6.174, 11.609], [11.242, 7.242, 7.773], [0.027, 2.559, 11.821], [9.593, 7.823, 2.02], [9.733, 10.181, 8.675], [6.526, 2.003, 0.249], [7.694, 6.822, 10.187], [8.98, 4.24, 1.481], [8.172, 1.731, 3.722], [9.822, 9.383, 5.425], [5.29, 4.104, 9.99], [10.063, 9.742, 12.329], [7.65, 12.449, 10.846], [1.434, 6.241, 9.129], [11.345, 12.667, 6.204], [5.877, 6.333, 0.482], [3.01, 0.256, 5.651]], "Si": [[10.985, 10.675, 10.527], [5.661, 6.228, 9.318], [6.33, 4.968, 5.819], [1.71, 12.323, 2.353], [6.989, 2.228, 5.623], [12.86, 5.651, 7.575]]}}, "structure_relaxed_by_dft": {"cubic_cell_side_angstrom": 12.942, "positions_angstrom": {"Ga": [[12.437, 7.352, 9.79], [3.578, 5.905, 0.915], [3.185, 10.756, 5.388], [4.312, 1.627, 0.402], [0.098, 6.219, 0.399], [11.463, 3.759, 10.645], [7.672, 10.358, 12.216], [1.733, 10.748, 9.014], [4.988, 10.79, 2.166], [0.488, 0.685, 5.572]], "Ge": [[2.824, 0.725, 8.25], [11.798, 0.633, 1.675], [7.185, 4.447, 11.766], [6.761, 3.487, 2.284], [9.707, 11.777, 4.532], [0.588, 2.913, 6.788], [2.202, 8.846, 2.029], [6.315, 8.143, 11.554], [9.052, 5.753, 3.281], [9.279, 0.782, 12.202], [11.682, 8.704, 3.555], [11.569, 10.132, 6.876], [2.293, 3.659, 11.504], [7.285, 12.587, 4.374], [4.692, 0.275, 9.903], [9.515, 12.9, 9.024], [4.835, 9.642, 8.444], [12.244, 6.001, 3.698]], "S": [[1.596, 10.613, 3.596], [0.812, 12.733, 8.645], [12.608, 4.658, 1.933], [6.95, 0.4, 6.672], [11.756, 3.784, 8.059], [3.627, 9.766, 0.646], [3.181, 0.948, 11.536], [3.914, 0.049, 2.279], [4.453, 7.797, 10.115], [0.721, 1.131, 3.305], [11.209, 12.662, 10.816], [3.771, 10.943, 10.134], [2.638, 9.474, 7.273], [2.064, 6.31, 12.221], [7.866, 3.946, 6.941], [0.81, 4.997, 5.688]], "Se": [[10.466, 4.844, 4.877], [0.016, 8.595, 1.137], [6.95, 6.422, 4.208], [9.283, 2.674, 10.461], [7.205, 11.149, 1.464], [5.18, 10.003, 4.45], [10.894, 11.4, 2.521], [0.696, 12.319, 0.461], [3.014, 3.506, 1.178], [2.973, 6.908, 3.07], [5.019, 3.256, 5.296], [2.475, 3.058, 8.181], [5.089, 6.512, 7.097], [0.148, 9.575, 10.598], [11.269, 6.112, 11.51], [11.15, 7.215, 7.713], [0.074, 2.571, 11.834], [9.91, 7.651, 2.19], [9.797, 10.24, 8.693], [6.636, 2.08, 0.191], [7.733, 6.902, 9.967], [8.883, 4.352, 1.392], [8.247, 1.979, 3.881], [9.633, 9.541, 5.445], [5.301, 4.115, 10.057], [9.932, 9.461, 12.308], [7.62, 12.345, 10.765], [1.431, 6.248, 8.955], [11.255, 12.806, 6.216], [5.907, 6.495, 0.395], [2.94, 0.213, 5.798]], "Si": [[10.941, 10.556, 10.639], [5.681, 6.157, 9.26], [6.341, 5.02, 5.896], [1.818, 12.474, 2.354], [7.034, 2.308, 5.814], [12.772, 5.646, 7.499]]}}, "run_times": ["a learned potential's quench at 0.5 K/ps in LAMMPS, 4 melts to a run, 4 runs (400 atoms): 7,208 to 7,496 s each on 4 vCPUs (AMD EPYC).", "a learned potential's quench of 6 small cells in LAMMPS (81 atoms): 258 s on 4 vCPUs (AMD EPYC).", "r²SCAN-D3 relaxation, 6 runs (81 to 83 atoms): 94 to 303 s each on 16 vCPUs (Intel Xeon).", "r²SCAN-D3 single point, 6 runs (81 to 83 atoms): 13 to 29 s each on 16 vCPUs (Intel Xeon).", "HSE06 single point, 6 runs (81 to 83 atoms): 193 to 297 s each on 16 vCPUs (Intel Xeon)."]}